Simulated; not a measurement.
{"formula": "V10Ge6B", "space_group": "P-31m", "property": "Bader charges", "method": {"name": "r²SCAN, with Bader's analysis of the density", "program": "our DFT code", "known_error": "In our tests on over 100 crystals, our DFT code's and VASP's mean charges of an element differed by 0.01 e in the median, and by about 0.3 e at most, in perchlorates, where our DFT code's match a calculation with all the electrons."}, "notes": ["Sites are numbered by element in the order of the structure's list, and are given only where an element's atoms differ by 0.05 e or more.", "A Bader charge is not an oxidation state: in a salt it's usually smaller, and in an alloy it also counts how the atoms share the space.", "Our own script averages the atoms' charges, and gives any maximum of the density on a bond between two like atoms of a non-metal or metalloid to those atoms.", "Electrons between the atoms, as in an electride, count as an atom's unless the density has a maximum there."], "caution": "The crystal's structure or ground state is in some doubt; see the notes after the results.", "values": {"mean_charges_e": {"V": 0.9, "Ge": -1.25, "B": -1.5}, "charges_of_unlike_sites_e": {"V1": 0.79, "V2": 0.79, "V3": 0.97}, "mean_basin_volumes_Å3": {"V": 10.6, "Ge": 17.8, "B": 11.8}}, "structure": {"cell": {"a": 7.254, "c": 4.915}, "sites": [["V", "2c", "1/3", "2/3", 0], ["V", "2d", "1/3", "2/3", 0.5], ["V", "6k", 0.2401, 0, 0.2521], ["Ge", "6k", 0.3956, 0, 0.7479], ["B", "1a", 0, 0, 0]], "relaxed_in": "r²SCAN", "starting_structure": "a guess, made by putting other elements into another crystal's structure, and relaxing or resizing it with learned potentials"}, "ground_state": {"method": "r²SCAN", "program": "our DFT code", "energy_above_hull_meV_per_atom": 0, "magnetic_order": "ferrimagnetic", "kind_of_order_is_decided_in_this_method": false}, "notes_on_the_results": {"notes": ["The remaining notes are on the crystal's structure and ground state.", "The magnetic order is undecided, since the lowest states are too close to rank with confidence. DFT often gives a metal weak moments that the real one lacks, so this one's may not be real."]}, "run_times": {"this_property": ["Our DFT code, r²SCAN single point with Bader charges (17 atoms, 490 k-points, spin-polarised): 83 s on 16 vCPUs (AMD EPYC)."]}}